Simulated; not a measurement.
{"material": "I4₁md TaAs(001) on I4/mmm CaO₂(001)", "family": "metals on semiconductors and insulators", "design": {"substrate": "CaO2", "film": "TaAs", "fit": 1}, "method": "One abrupt interface between two stoichiometric slabs in vacuum, at 0 K, with the film strained to the substrate. The bulk runs that line the slabs up are on that build too, but HSE06's edges are from an earlier one, and keep the places that they have there against the middle of r²SCAN+rVV10's gap. Indices are on the axes of each space group's standard setting. Each crystal was relaxed beforehand in r²SCAN+rVV10 in VASP. The learned potential PET-MAD ranked its faces and endings, and with D3 chose the arrangement, and but for magnetic metals and some other magnets set the film's thinning and inner displacements and each slab's far face, which DFT holds as they are. On earlier builds of our DFT code (PAW, 480 eV, dipole correction), r²SCAN+rVV10 first relaxed up to 6 Å on each side of the interface, and the same atoms of each slab alone, for up to three pairs of endings. The reported pair is the one that then had the highest work of separation less the cost of its two cuts, which is the potential's less what the bare slabs gain in DFT. The (001) of TaAs is cut with its metal outermost. Wherever its bare slab's outer plane isn't yet wholly of As, the method starts that slab again with its outer bilayer slid and turned over, so that each Ta lies over an atom of As in the next bilayer, and each As over one of Ta. The film is then joined to the substrate again. PET-MAD, with D3, tries 48 placings of the two relaxed slabs as rigid bodies, and r²SCAN+rVV10 relaxes the best. That cell ends 4.88 J/m² above the first, so the first is reported. In the reported joined cell, TaAs's outer plane is still wholly of Ta. The other bare slab is the search's own, and may not be its lowest. Band edges are those of the unstrained bulk crystals in HSE06, plus any spin–orbit shift, lined up by the atoms' potentials in each slab's middle, and followed to the interface along any field there.", "check_against_measurements": {"summary": "The barriers were compared with published measurements on 249 pairs, whatever face was measured and with a pair's two barriers related by its measured gap, and were 0.45 eV off for electrons and 0.53 for holes (root mean square), with the largest misses on wide gaps. Their differences between two substrates under one metal beat predicting none, though for electrons only narrowly without the gaps of over 5 eV, but those between two metals on one substrate didn't: they were 0.44 eV off against 0.38, though 70% of those measured at 0.2 eV or more had the right sign. The works were compared with those of 62 pairs, mostly from liquid drops on ceramics or glass and then raised by 28% (the median by which the solid metals' calculated surface energies exceed their liquids' measured surface tensions), and were 0.76 J/m² too high on average, most of all on nitrides, SiC and diamond, and their differences were worse than predicting none (1.04 against 0.54 J/m²). The dipole is unchecked. Where two metals' barriers were calculated to differ by 0.65 eV or more, the measured difference was typically a third of that, so a ranking of metals is the calculation's, and may not hold in real contacts. The 25 electron barriers that were calculated at 0.6 eV or less, with 1.5 eV or more for holes, were 0.5 eV too low on average. About a fifth of the library was added after this comparison: most of its magnets, ordered alloys and semimetals, every crystal of over 24 atoms, and those with Pr, Nd or a noble gas. Eleven electron barriers with those metals, seven of them Cr's, were then 0.77 eV off, or 0.43 without Cr on BN, which was 2.2 eV too low. Three more were stopped unfinished.", "properties": {"electron barrier": {"bar": "missed, with an error in a change of substrate of 0.63 eV, against a bar of 0.40 and 1.31 for predicting no change", "least_change_taken_as_resolved": "0.65 eV"}, "hole barrier": {"bar": "missed, with an error in a change of substrate of 0.80 eV, against a bar of 0.40 and 1.71 for predicting no change", "least_change_taken_as_resolved": "0.8 eV"}}, "failed": {"a barrier's change between two metals on one substrate": "an error of 0.44 eV, against a bar of 0.40 and 0.38 for predicting no change", "work of separation": "an error in a change of 1.04 J/m², against a bar of 0.45 and 0.54 for predicting no change"}}, "known_limit": "Against measurements of liquid metals on crystals with a gap, this method's works of separation did worse than predicting no change. They are those of ideal, clean faces, and can be many times the measured ones, above all on diamond, SiC and nitrides. Our DFT code often warns that a k-mesh, which is shifted off Γ, lacks the crystal's symmetry. For 107 bulk crystals with that warning, the HSE06 gaps were within 0.1 eV of VASP's. Its effect on the slabs is untested.", "warnings": ["Nothing tests how far the two crystals would react in time, or whether this interface could be grown. Other faces, endings or oxygen contents can give very different values."], "caution": "Some of these results are doubtful; see the notes after them.", "substrate": {"formula": "CaO2", "space_group": "I4/mmm", "lattice_lengths_A": [3.273, 3.273, 6.634], "face": "(001)", "cells_in_the_ending": 1, "outer_planes_before_relaxing": "O, Ca at 0.8 Å, O at 1.5 Å", "on_the_relaxed_bare_face": "each element's outermost atom lies at a depth of 0.0 Å for O and 0.8 Å for Ca", "hse06_gap_eV": 5.02, "r2scan_rvv10_gap_without_spin_orbit_coupling_eV": 3.5, "spin_orbit_coupling_included": false, "bare_ionisation_energy_eV": 6.42, "bare_electron_affinity_eV": 1.4}, "film": {"formula": "TaAs", "space_group": "I4_1md", "lattice_lengths_A": [3.437, 3.437, 11.67], "face": "(001)", "cells_in_the_ending": 1, "outer_planes_before_relaxing": "Ta, As at 1.0 Å, Ta at 2.9 Å", "on_the_relaxed_bare_face": "each element's outermost atom lies at a depth of 0.0 Å for As and 1.2 Å for Ta", "note": "The lattice lengths are the unstrained crystal's, and the bare levels the strained film's.", "bare_work_function_eV": 4.25}, "fit": "1 cell of TaAs(001) on 1 of CaO₂(001), with [100] along [100], in 10.7 Å² and 26 atoms; the film is strained by −4.8% and −4.8% in the plane and +4.4% along its normal", "values": {"electron_barrier_eV": 4.05, "hole_barrier_eV": 0.96, "work_of_separation_J_per_m2": 5.39, "shortest_distance_across_A": 1.95, "interface_dipole_eV": -1.2}, "standard_errors": {}, "definitions": {"electron_barrier_eV": "The substrate's conduction edge less the Fermi level.", "hole_barrier_eV": "The Fermi level less the substrate's valence edge.", "work_of_separation_J_per_m2": "The energy to part the interface into two relaxed slabs, with the film still strained.", "shortest_distance_across_A": "The shortest distance between an atom of the substrate and one of the film.", "interface_dipole_eV": "How far joining raises the film's levels against the substrate's, from where a common vacuum level puts them."}, "search": ["the learned potential PET-MAD, with D3's dispersion, relaxed 32 placings, and has a work of separation of 7.89 J/m² for this one, against its own bare slabs", "CaO₂ ends, before relaxing and in one cell of its face, in O, Ca at 0.8 Å, O at 1.5 Å", "TaAs ends, before relaxing and in one cell of its face, in Ta, As at 1.0 Å, Ta at 2.9 Å"], "other_endings": [], "bonding": "shortest distance across 1.95 Å (Ta–O, the film's atom first); contacts within 1.17 times their covalent radii and 0.7 Å of both atoms' shortest: Ta–O 18.7 per nm² at 1.95 Å", "structure": {"cell_A": [[3.273, 0.0, 0.0], [0.0, 3.273, 0.0], [0.0, 0.0, 44.8]], "symbols": "O Ca O O Ca O O Ca O O Ca O O Ca O O Ca O As Ta As Ta As Ta As Ta", "substrate_atoms": 18, "positions_from_the_learned_potential_A": [[3.27, 3.26, 6.86], [1.63, 1.63, 7.68], [3.27, 3.27, 8.37], [1.62, 1.64, 10.22], [3.26, 0.0, 10.98], [1.64, 1.64, 11.72], [0.0, 0.0, 13.53], [1.64, 1.64, 14.28], [0.0, 0.0, 15.03], [1.64, 1.64, 16.85], [0.0, 0.0, 17.6], [1.64, 1.64, 18.35], [0.0, 0.0, 20.16], [1.46, 1.58, 21.11], [3.05, 3.19, 21.62], [1.5, 1.6, 23.66], [3.14, 3.23, 23.9], [3.13, 3.26, 26.32], [3.12, 3.26, 37.94], [1.49, 1.62, 36.75], [1.49, 3.26, 34.76], [3.12, 1.62, 33.69], [1.49, 1.62, 31.72], [3.12, 3.26, 30.65], [3.13, 1.63, 28.71], [1.5, 3.26, 27.43]], "relaxed_positions_A": [[3.27, 3.26, 6.86], [1.63, 1.63, 7.68], [3.27, 3.27, 8.37], [1.62, 1.64, 10.22], [3.26, 0.0, 10.98], [1.64, 1.64, 11.72], [0.0, 0.0, 13.53], [1.64, 1.64, 14.28], [0.0, 0.0, 15.03], [1.64, 1.64, 16.85], [0.0, 0.0, 17.6], [1.64, 1.64, 18.35], [0.0, 0.0, 20.16], [1.56, 1.62, 20.98], [3.16, 3.25, 21.64], [1.55, 1.62, 23.8], [3.19, 3.26, 23.91], [3.16, 3.26, 26.34], [3.15, 3.26, 38.0], [1.51, 1.63, 36.81], [1.51, 3.26, 34.82], [3.15, 1.63, 33.75], [1.51, 1.63, 31.75], [3.15, 3.26, 30.65], [3.16, 1.63, 28.7], [1.52, 3.26, 27.4]], "largest_force_eV_per_A": 0.073}, "notes_on_the_results": {"warnings": ["TaAs has few states at its Fermi level, which its faces, strain or doping can therefore move, and it's calculated without spin–orbit coupling.", "The joined cell has rearranged, moving an atom of O in CaO₂ by 2.6 Å, and another search could end elsewhere.", "The crystals have begun to react or mix, and the values include that. These atoms have lost at least half of their shortest bonds to their own crystal, and are bonded to the other: 1 O of CaO₂ (from O to Ta).", "Alone, the slab of TaAs has rearranged, moving an atom of Ta by 2.1 Å. Its bare levels are that slab's, and the work is measured against it.", "The new slab is one more start, and not a search of the face's reconstructions, and the second joined cell is one more placing. A lower joined cell would have a higher work, and could have another line-up and dipole. The comparison with measurements had each search's own bare slabs and joined cell, so it doesn't test a work that is found this way.", "The comparison with measurements had no search of the whole zone, and took every spin–orbit shift from r²SCAN, so it doesn't test how the edges of CaO₂ are found here."]}, "run_times": ["structure search with the learned potential PET-MAD and D3 (26 atoms): 117 s on 16 vCPUs (AMD EPYC).", "r²SCAN+rVV10 potentials and edges of a bulk crystal in our DFT code (3 atoms): 4 s on 16 vCPUs (AMD EPYC).", "HSE06 band edges of a bulk crystal in our DFT code (3 atoms): 6 s on 16 vCPUs (AMD EPYC).", "r²SCAN+rVV10 relaxation of a slab in our DFT code, 3 runs (8 to 26 atoms): 23 to 148 s each on 16 vCPUs (AMD EPYC, Intel Xeon).", "r²SCAN+rVV10 single point of a slab in our DFT code, 3 runs (8 to 26 atoms): 30 to 255 s each on 16 vCPUs (Intel Xeon).", "r²SCAN+rVV10 single point of a slab in our DFT code, 2 runs (26 atoms): 161 to 196 s each on 16 vCPUs (AMD EPYC, Intel Xeon).", "r²SCAN+rVV10 single point of a slab in our DFT code, 3 runs (8 to 18 atoms): 31 to 90 s each on 8 vCPUs (AMD EPYC, Intel Xeon).", "potentials and band edges of a bulk crystal in our DFT code, in r²SCAN+rVV10 (3 atoms): 4 s on 16 vCPUs (Intel Xeon).", "r²SCAN+rVV10 relaxation of a slab in our DFT code, 2 runs (8 to 26 atoms): 31 to 75 s each on 8 vCPUs (AMD EPYC, Intel Xeon).", "search of a film's placings with the learned potential PET-MAD and D3 (26 atoms): 26 s on 16 vCPUs (Intel Xeon).", "HSE06 band edges of CaO₂, at listed points and over the zone, in our DFT code (3 atoms): 11 s on 16 vCPUs (AMD EPYC)."]}